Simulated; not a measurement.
{"formula": "BaZnSi3O8", "space_group": "P-1", "property": "phonon spectrum", "method": {"name": "harmonic phonons by finite displacements in r²SCAN", "program": "The DFT code for the forces and phonopy 4.13 for the interpolation, with our own scripts for the force constants and sums", "known_error": "In our tests of r²SCAN on insulators without moments, the highest optical frequency at Γ, without any longitudinal shift, was typically 1.3% from the measured one (91 crystals) and the entropy at 298 K 1.2% (62), with nine in ten within about 6 and 4%, but one soft polar mode was 30% too low."}, "notes": ["The force constants are from frozen waves at 8 distinct wavevectors, on a superlattice that is at least 14 Å across.", "The LO–TO splitting is from Born charges and ε∞ found by perturbation theory with r²SCAN.", "The optical frequencies at Γ are without the shift of the longitudinal modes.", "The sums over the modes are given whether or not the crystal survives to each temperature, and leave out anharmonicity and thermal expansion.", "An instability between the calculated wavevectors could be missed, as could a weak one to a uniform strain.", "The Debye temperature is that of a Debye spectrum with the same mean frequency, and can lie far from the usual one, which rests on the sound waves.", "The dispersion's lines are in the reciprocal axes of the conventional cell, and run from Γ up to the wave that doubles the primitive cell. A point with * is interpolated, which is least sure for the lowest branches, and can make a real mode imaginary. At ζ = 0 the longitudinal modes have their shift for that direction.", "Wavevectors q are in the reciprocal axes of the conventional cell.", "The remaining notes are on the crystal's structure and ground state.", "The gap in r²SCAN is typically 20 to 30% too narrow, by our tests."], "structure": {"cell": {"a": 7.306, "b": 7.583, "c": 8.189, "alpha": 113.33, "beta": 103.96, "gamma": 102.53}, "sites": [["Ba", "2i", 0.1301, 0.2878, 0.2592], ["Zn", "2i", 0.2136, 0.8201, 0.2044], ["Si", "2i", 0.2491, 0.1846, 0.8364], ["Si", "2i", 0.3314, 0.5842, 0.8291], ["Si", "2i", 0.366, 0.8063, 0.5907], ["O", "2i", 0.0424, 0.1288, 0.8703], ["O", "2i", 0.1993, 0.6743, 0.9442], ["O", "2i", 0.2553, 0.6948, 0.3632], ["O", "2i", 0.2701, 0.3357, 0.7408], ["O", "2i", 0.2688, 0.9724, 0.6996], ["O", "2i", 0.29, 0.6122, 0.6365], ["O", "2i", 0.3942, 0.1037, 0.3266], ["O", "2i", 0.4261, 0.3061, 0.0499]], "relaxed_in": "r²SCAN", "starting_structure": "a guess, made by putting other elements into another crystal's structure, and relaxing or resizing it with learned potentials"}, "values": {"has_imaginary_modes": false, "highest_frequency_cm-1": 1178, "optical_frequencies_at_gamma_cm-1": [50, 61, 68, 74, 78, 90, 97, 104, 113, 118, 121, 140, 142, 142, 154, 161, 171, 176, 182, 184, 193, 210, 233, 248, 266, 273, 277, 282, 304, 319, 323, 332, 338, 362, 374, 386, 400, 407, 419, 428, 432, 443, 452, 469, 475, 480, 491, 495, 510, 537, 538, 574, 620, 643, 701, 707, 723, 751, 794, 936, 940, 973, 979, 990, 997, 1016, 1025, 1038, 1064, 1075, 1076, 1084, 1090, 1117, 1120], "highest_longitudinal_frequency_at_gamma_cm-1": 1178, "frequencies_at_zone_boundary_cm-1": {"q = (1/2, 0, 0)": [36, 48, 60, 70, 73, 78, 79, 90, 92, 96, 104, 111, 123, 125, 128, 135, 147, 151, 154, 163, 170, 186, 190, 192, 200, 231, 252, 263, 273, 277, 285, 307, 318, 325, 337, 359, 368, 378, 387, 394, 408, 413, 429, 440, 444, 451, 472, 479, 480, 492, 501, 504, 537, 540, 573, 619, 652, 696, 713, 730, 751, 792, 937, 953, 983, 985, 990, 1001, 1021, 1031, 1033, 1060, 1071, 1084, 1088, 1105, 1126, 1162], "q = (1/2, 0, 1/2)": [36, 57, 57, 61, 70, 79, 84, 87, 92, 95, 110, 113, 127, 131, 139, 140, 146, 149, 160, 172, 178, 183, 195, 199, 202, 228, 248, 264, 270, 275, 290, 292, 320, 324, 338, 348, 362, 379, 386, 386, 411, 412, 435, 440, 443, 468, 471, 473, 477, 486, 496, 501, 539, 540, 580, 621, 649, 696, 705, 729, 752, 797, 945, 948, 983, 984, 996, 1000, 1019, 1026, 1049, 1062, 1068, 1080, 1088, 1096, 1124, 1171], "q = (0, 0, 1/2)": [39, 43, 48, 60, 77, 78, 82, 86, 88, 90, 102, 109, 117, 131, 135, 148, 158, 158, 170, 172, 176, 186, 186, 198, 221, 229, 243, 265, 266, 278, 278, 303, 315, 319, 337, 338, 356, 373, 382, 391, 411, 423, 424, 427, 444, 470, 474, 480, 486, 488, 504, 511, 542, 543, 583, 624, 659, 688, 703, 733, 750, 796, 945, 948, 974, 979, 992, 1002, 1016, 1025, 1044, 1051, 1084, 1084, 1102, 1106, 1127, 1143], "q = (1/2, 1/2, 0)": [41, 52, 68, 71, 78, 79, 91, 92, 105, 108, 112, 121, 125, 128, 135, 142, 145, 158, 162, 166, 174, 180, 185, 188, 228, 243, 253, 266, 275, 276, 288, 293, 311, 327, 332, 341, 364, 366, 369, 388, 402, 409, 435, 441, 445, 456, 477, 478, 493, 496, 507, 513, 533, 544, 577, 621, 624, 698, 719, 746, 750, 791, 935, 941, 981, 988, 1000, 1006, 1028, 1031, 1047, 1058, 1066, 1072, 1091, 1101, 1133, 1150], "q = (1/2, 1/2, 1/2)": [42, 54, 72, 75, 82, 87, 90, 95, 102, 112, 118, 121, 131, 132, 142, 142, 146, 156, 160, 166, 168, 172, 193, 201, 234, 234, 250, 261, 272, 274, 285, 288, 318, 328, 339, 342, 361, 362, 367, 384, 408, 408, 431, 432, 448, 455, 481, 483, 489, 492, 505, 510, 533, 563, 574, 599, 631, 699, 720, 747, 747, 791, 938, 947, 985, 989, 998, 1006, 1028, 1036, 1038, 1052, 1065, 1084, 1097, 1106, 1126, 1137], "q = (0, 1/2, 0)": [45, 45, 54, 55, 64, 90, 93, 97, 102, 102, 110, 110, 123, 132, 139, 141, 145, 158, 162, 166, 178, 181, 194, 196, 223, 229, 257, 268, 276, 278, 296, 300, 315, 323, 328, 334, 348, 364, 368, 393, 408, 408, 421, 433, 440, 453, 482, 482, 493, 498, 516, 516, 547, 554, 584, 618, 631, 707, 711, 746, 747, 787, 929, 938, 969, 986, 1003, 1006, 1027, 1030, 1044, 1062, 1078, 1084, 1091, 1097, 1127, 1142], "q = (0, 1/2, 1/2)": [46, 53, 59, 66, 67, 79, 81, 91, 96, 101, 114, 120, 128, 133, 147, 150, 155, 159, 166, 177, 177, 183, 185, 195, 223, 230, 253, 264, 274, 275, 294, 294, 317, 322, 324, 343, 351, 362, 364, 387, 405, 407, 425, 430, 453, 455, 475, 482, 489, 493, 519, 528, 542, 557, 582, 606, 626, 704, 710, 745, 749, 796, 933, 948, 982, 989, 1002, 1008, 1030, 1033, 1048, 1062, 1066, 1073, 1088, 1113, 1120, 1127]}, "dispersion_cm-1": {"(ζ, 0, 0)": {"ζ = 0": [0, 0, 0, 50, 61, 73, 74, 79, 90, 97, 104, 116, 118, 121, 140, 142, 142, 154, 161, 175, 176, 182, 193, 210, 214, 233, 248, 268, 277, 282, 282, 305, 319, 323, 332, 338, 364, 374, 386, 400, 408, 419, 428, 432, 444, 452, 469, 475, 480, 491, 510, 512, 538, 539, 574, 627, 648, 701, 707, 723, 753, 794, 937, 940, 979, 983, 990, 1016, 1023, 1025, 1038, 1073, 1075, 1079, 1084, 1108, 1117, 1162], "ζ = 1/4*": [27, 38, 50, 61, 67, 74, 82, 87, 93, 95, 104, 107, 114, 120, 131, 138, 149, 153, 156, 167, 178, 181, 192, 202, 208, 232, 249, 267, 275, 278, 284, 304, 318, 324, 335, 348, 366, 376, 384, 399, 408, 417, 425, 438, 444, 451, 471, 477, 480, 491, 506, 508, 536, 541, 573, 623, 649, 698, 709, 728, 752, 793, 937, 946, 981, 983, 990, 1009, 1021, 1031, 1036, 1063, 1072, 1084, 1086, 1106, 1122, 1162], "ζ = 1/2": [36, 48, 60, 70, 73, 78, 79, 90, 92, 96, 104, 111, 123, 125, 128, 135, 147, 151, 154, 163, 170, 186, 190, 192, 200, 231, 252, 263, 273, 277, 285, 307, 318, 325, 337, 359, 368, 378, 387, 394, 408, 413, 429, 440, 444, 451, 472, 479, 480, 492, 501, 504, 537, 540, 573, 619, 652, 696, 713, 730, 751, 792, 937, 953, 983, 985, 990, 1001, 1021, 1031, 1033, 1060, 1071, 1084, 1088, 1105, 1126, 1162]}, "(0, ζ, 0)": {"ζ = 0": [0, 0, 0, 50, 61, 69, 74, 78, 90, 97, 104, 118, 120, 121, 140, 142, 147, 154, 162, 171, 176, 183, 192, 193, 210, 233, 248, 266, 274, 277, 282, 304, 321, 323, 332, 338, 364, 374, 386, 401, 416, 419, 431, 432, 444, 452, 475, 476, 491, 495, 510, 514, 538, 549, 574, 622, 654, 701, 707, 723, 757, 794, 937, 940, 977, 979, 990, 1016, 1016, 1025, 1041, 1074, 1075, 1084, 1090, 1110, 1117, 1146], "ζ = 1/4*": [28, 38, 50, 55, 66, 72, 86, 87, 92, 104, 113, 115, 120, 131, 132, 142, 145, 154, 158, 171, 172, 183, 188, 206, 211, 234, 242, 271, 273, 279, 292, 309, 313, 322, 333, 338, 350, 369, 383, 392, 410, 417, 426, 430, 443, 456, 473, 479, 491, 500, 511, 516, 541, 555, 576, 622, 642, 705, 708, 734, 753, 790, 933, 939, 971, 984, 998, 1007, 1024, 1027, 1041, 1066, 1080, 1086, 1091, 1102, 1122, 1145], "ζ = 1/2": [45, 45, 54, 55, 64, 90, 93, 97, 102, 102, 110, 110, 123, 132, 139, 141, 145, 158, 162, 166, 178, 181, 194, 196, 223, 229, 257, 268, 276, 278, 296, 300, 315, 323, 328, 334, 348, 364, 368, 393, 408, 408, 421, 433, 440, 453, 482, 482, 493, 498, 516, 516, 547, 554, 584, 618, 631, 707, 711, 746, 747, 787, 929, 938, 969, 986, 1003, 1006, 1027, 1030, 1044, 1062, 1078, 1084, 1091, 1097, 1127, 1142]}, "(0, 0, ζ)": {"ζ = 0": [0, 0, 0, 50, 61, 70, 74, 78, 90, 97, 106, 118, 121, 122, 140, 142, 142, 154, 161, 171, 176, 183, 192, 193, 210, 234, 248, 271, 276, 277, 282, 306, 319, 323, 332, 339, 362, 374, 386, 400, 407, 419, 428, 432, 452, 457, 475, 475, 481, 491, 510, 512, 537, 538, 574, 621, 656, 701, 707, 727, 752, 794, 940, 953, 976, 979, 990, 999, 1016, 1025, 1044, 1074, 1075, 1084, 1084, 1110, 1117, 1156], "ζ = 1/4*": [27, 36, 50, 55, 62, 73, 76, 80, 88, 96, 106, 108, 114, 129, 136, 150, 153, 156, 166, 172, 175, 179, 191, 195, 213, 234, 246, 269, 272, 275, 281, 305, 316, 322, 334, 339, 358, 374, 383, 396, 409, 421, 426, 428, 447, 466, 473, 480, 481, 490, 503, 516, 537, 543, 579, 623, 657, 695, 704, 731, 751, 795, 942, 951, 975, 979, 991, 1001, 1016, 1025, 1043, 1059, 1083, 1084, 1092, 1109, 1121, 1151], "ζ = 1/2": [39, 43, 48, 60, 77, 78, 82, 86, 88, 90, 102, 109, 117, 131, 135, 148, 158, 158, 170, 172, 176, 186, 186, 198, 221, 229, 243, 265, 266, 278, 278, 303, 315, 319, 337, 338, 356, 373, 382, 391, 411, 423, 424, 427, 444, 470, 474, 480, 486, 488, 504, 511, 542, 543, 583, 624, 659, 688, 703, 733, 750, 796, 945, 948, 974, 979, 992, 1002, 1016, 1025, 1044, 1051, 1084, 1084, 1102, 1106, 1127, 1143]}}, "density_of_states": {"bin_width_cm-1": 100, "percent_of_modes": [12, 18, 10, 11, 13, 6, 3, 6, 0, 6, 11, 3]}, "mean_frequency_cm-1": 469, "mean_frequency_by_element_cm-1": {"Ba": 92, "Zn": 191, "Si": 598, "O": 502}, "debye_temperature_of_the_mean_frequency_K": 899, "widest_gap_cm-1": 132, "branch_groups": [{"branches": 54, "range_cm-1": [0, 564], "kinetic_energy_percent": {"O": 62, "Si": 16, "Ba": 11, "Zn": 11}}, {"branches": 1, "range_cm-1": [571, 584], "kinetic_energy_percent": {"O": 52, "Si": 46}}, {"branches": 2, "range_cm-1": [599, 659], "kinetic_energy_percent": {"Si": 50, "O": 49}}, {"branches": 4, "range_cm-1": [688, 757], "kinetic_energy_percent": {"Si": 68, "O": 32}}, {"branches": 1, "range_cm-1": [787, 797], "kinetic_energy_percent": {"Si": 73, "O": 27}}, {"branches": 16, "range_cm-1": [929, 1178], "kinetic_energy_percent": {"O": 72, "Si": 28}}], "zero_point_energy_meV_per_atom": 87.2, "vibrational_free_energy_meV_per_atom": {"50 K": 87, "100 K": 85, "200 K": 75, "298 K": 59, "600 K": -22, "1000 K": -181}, "vibrational_entropy_J_per_K_mol_atoms": {"50 K": 1.9, "100 K": 5.6, "200 K": 12.7, "298 K": 18.6, "600 K": 32.2, "1000 K": 43.8}, "isochoric_heat_capacity_J_per_K_mol_atoms": {"50 K": 3.5, "100 K": 7.5, "200 K": 13.1, "298 K": 16.6, "600 K": 21.7, "1000 K": 23.6}, "isochoric_specific_heat_at_298_K_J_per_g_K": 0.521, "mean_on_site_force_constant_N_per_m": {"Ba": 91, "Zn": 196, "Si": 763, "O": 346}, "rms_displacement_along_one_axis_at_298_K_Å": {"Ba": 0.108, "Zn": 0.091, "Si": 0.08, "O": 0.114}, "rms_displacement_along_one_axis_at_0_K_Å": {"Ba": 0.041, "Zn": 0.043, "Si": 0.042, "O": 0.062}, "rms_displacement_by_axis_at_298_K_Å": {"Ba": {"a": 0.127, "b": 0.091, "c": 0.118}, "Zn": {"a": 0.096, "b": 0.088, "c": 0.084}, "Si": {"a": 0.084, "b": 0.074, "c": 0.082}, "O": {"a": 0.121, "b": 0.109, "c": 0.114}}}, "ground_state": {"method": "r²SCAN", "program": "dft", "energy_above_hull_meV_per_atom": 0, "magnetic_order": "none"}, "notes_on_the_results": {"notes": ["The zone's boundary is listed only where a wave doubles the cell. The softest mode there has 60% of its kinetic energy on Ba, 27% on O and 11% on Si. O moves furthest."]}, "run_times": {"this_property": ["r²SCAN single point, 352 runs: from 7 s (26 atoms, 4×4×4 k-mesh) to 73 s (52 atoms, 32 k-points) on 16 vCPUs, summing to 2.5 h.", "r²SCAN DFPT permittivity and Born charges with their ground state (26 atoms, 36 k-points, further k-points of its own for the field's response): 14 s on 16 vCPUs (AMD EPYC).", "phonopy, phonon spectrum and thermal properties from given force constants (26 atoms): 14 s on 4 vCPUs (AMD EPYC).", "phonopy, phonon density of states from given force constants (26 atoms): 5 s on 4 vCPUs (AMD EPYC).", "phonopy, phonon dispersion from given force constants (26 atoms): 2 s on 4 vCPUs (AMD EPYC).", "Together these used 40 vCPU-hours."]}}